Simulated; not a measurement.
{"formula": "Rb2Ge4O7", "space_group": "P-3m1", "property": "Bader charges", "method": {"name": "r²SCAN, with Bader's analysis of the density", "program": "our DFT code", "known_error": "In our tests on over 100 crystals, our DFT code's and VASP's mean charges of an element differed by 0.01 e in the median, and by about 0.3 e at most, in perchlorates, where our DFT code's match a calculation with all the electrons."}, "notes": ["Sites are numbered by element in the order of the structure's list, and are given only where an element's atoms differ by 0.05 e or more.", "A Bader charge is not an oxidation state: in a salt it's usually smaller, and in an alloy it also counts how the atoms share the space.", "Our own script averages the atoms' charges, and gives any maximum of the density on a bond between two like atoms of a non-metal or metalloid to those atoms.", "The remaining notes are on the crystal's structure and ground state.", "The gap in r²SCAN is typically 20 to 30% too narrow, by our tests."], "values": {"mean_charges_e": {"Rb": 0.87, "Ge": 1.9, "O": -1.33}, "charges_of_unlike_sites_e": {"Ge1": 2.5, "Ge2": 1.3, "O1": -1.38, "O2": -1.33}, "mean_basin_volumes_Å3": {"Rb": 24.2, "Ge": 15.4, "O": 16.2}}, "structure": {"cell": {"a": 5.576, "c": 8.304}, "sites": [["Rb", "2d", "1/3", "2/3", 0.4057], ["Ge", "2c", 0, 0, 0.2085], ["Ge", "2d", "1/3", "2/3", 0.8518], ["O", "1a", 0, 0, 0], ["O", "6i", 0.1708, 0.8292, 0.7196]], "relaxed_in": "r²SCAN", "starting_structure": "a guess, made by putting other elements into another crystal's structure, and relaxing or resizing it with learned potentials"}, "ground_state": {"method": "r²SCAN", "program": "our DFT code", "energy_above_hull_meV_per_atom": 0, "magnetic_order": "none"}, "run_times": {"this_property": ["Our DFT code, r²SCAN single point with Bader charges (13 atoms, 240 k-points): 23 s on 4 vCPUs (Intel Xeon)."]}}